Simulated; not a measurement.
{"formula": "Y2Si3", "space_group": "Cmcm", "property": "electric field gradients and quadrupole couplings", "method": {"name": "r²SCAN", "program": "dft", "known_error": "In our tests on 74 crystals, 83 quadrupole couplings of various elements lay typically 10% from the measured ones, and within 25% four times in five, though small ones can be far off."}, "notes": ["The gradients are for atoms at rest. Vzz is the tensor's principal value of largest size. A site's number counts its element's sites in the structure's order."], "caution": "Some of these results are doubtful; see the notes after them.", "structure": {"cell": {"a": 4.154, "b": 24.51, "c": 3.934}, "sites": [["Y", "4c", 0, 0.0692, 0.25], ["Y", "4c", 0, 0.7975, 0.25], ["Si", "4c", 0, 0.3813, 0.25], ["Si", "4c", 0, 0.4755, 0.25], ["Si", "4c", 0, 0.677, 0.25]], "relaxed_in": "r²SCAN", "starting_structure": "a guess, made by putting other elements into another crystal's structure, and relaxing or resizing it with learned potentials"}, "values": {"sites": {"Y1": {"Vzz_1e21_V_per_m2": -0.69, "asymmetry": 0.09}, "Y2": {"Vzz_1e21_V_per_m2": 1.53, "asymmetry": 0.43}, "Si1": {"Vzz_1e21_V_per_m2": -3.08, "asymmetry": 0.01, "Vzz_axis": "along a"}, "Si2": {"Vzz_1e21_V_per_m2": -1.68, "asymmetry": 0.26, "Vzz_axis": "along a"}, "Si3": {"Vzz_1e21_V_per_m2": -3.13, "asymmetry": 0.37, "Vzz_axis": "along a"}}}, "ground_state": {"method": "r²SCAN", "program": "dft", "energy_above_hull_meV_per_atom": 44, "magnetic_order": "none"}, "notes_on_the_results": {"notes": ["By Löwdin's projections, Si1's p orbital along the axis of Vzz holds 1.16 electrons, and the two across it 0.91 each on average; Si2's p orbital along the axis of Vzz holds 1.15 electrons, and the two across it 0.94 each on average; Si3's p orbital along the axis of Vzz holds 1.14 electrons, and the two across it 0.94 each on average. These counts move charge from anions to cations, so they compare only between sites with like neighbours, and to about 0.03 electron. In our tests such counts followed large changes of a gradient, but not always those of about 10%.", "At Y1 and Y2, a coarser mesh of k-points may change the gradient by up to a quarter, or by 0.04 × 10²¹ V/m² where it is small."]}, "run_times": {"this_property": ["r²SCAN single point with electric field gradients, 2 runs (10 atoms): 7 s (900 k-points) and 13 s (2,080 k-points) on 16 vCPUs (AMD EPYC).", "r²SCAN single point (10 atoms, 440 k-points): 20 s on 4 vCPUs (AMD EPYC).", "Together these used 6.7 vCPU-minutes."]}}